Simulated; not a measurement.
{"reaction": "Si(CH3)3(N(CH3)2) + Al(CH3)3 → Si(CH3)4 + Al(N(CH3)2)(CH3)2", "what": "Exchange of ligands in the gas: N(CH3)2 on Si changes places with CH3 on the Al of Al(CH3)3.", "about": "One reaction of two uncharged molecules in the gas. The first is a precursor for atomic layer or chemical vapour deposition, a fragment of one or the product of its earlier exchanges, and the other a co-reactant, etchant, by-product or radical that it may meet. Such reactions run where doses overlap, and are only analogues of those on a surface. The reaction was listed by rule, so the same pair may react faster in another way, and its molecules may never have been made. Each is taken as a monomer, though some, such as BH3 and many of Al's, dimerise. Formulas show which atoms are joined, and no multiple bonds.", "method": {"program": "PySCF 2.15.1, in Gaussian basis sets with density fitting. Elements beyond Kr have scalar-relativistic core potentials, and lighter ones no relativity.", "search": "The learned potential OrbMol-v2 searched each molecule's shapes, conformers and spins. It sought the path from random guesses with the bonds half made, and by drawing the free molecules together, and followed each saddle down on both sides. Isomers of one complex are taken to interconvert freely.", "structures": "The lowest few forms of each molecule and the lowest path's saddles were relaxed in ωB97X-D3(BJ), in def2-TZVP with def2-SVP on C and H. So were that path's intermediates, and the reactants' complex and the deepest one where the potential binds them by over 34 kJ/mol, in one whole spin. That functional also gave the harmonic vibrations (by finite differences), the dipoles, the Mayer bond orders and the Hirshfeld charges, whose free atoms are spherical, spin-restricted Hartree–Fock ones.", "energies": "Single points on those structures in def2-TZVPD, with no counterpoise correction. ωB97M-V is the main method, and each molecule has the spin that is lowest in it. Open shells are unrestricted, and so is a singlet saddle, pair's complex or molecule with a partly filled d shell, where ωB97X-D3(BJ) finds that lower. Those states were tested for stability only in that functional, from which the others start. The d⁰ molecules of Cr, Ru and Os were tested too, unless a doubt says otherwise, but are taken as open shells only where all four functionals prefer that by 8 kJ/mol or more, since exact exchange favours it. Other singlet molecules are restricted and untested. r²SCAN has no exact exchange, and usually puts barriers too low. Spin–orbit coupling is left out, but for the levels of free O, OH and halogen atoms, which are from separate first-order PBE0 runs in our DFT code.", "CCSD(T)": "On restricted Hartree–Fock orbitals with a frozen core, in def2-TZVPP, plus MP2's change on going to def2-QZVPP. It isn't extrapolated to a complete basis. Transition metals' outer s and p shells, and the d shells of Ga to Br and In to I, are correlated in these valence bases with no counterpoise correction, which overbinds their saddles and complexes (by up to 26 kJ/mol, or 39%, in a few tests in MP2).", "thermal_terms": "Ideal gases at 1 bar, of rigid rotors with unscaled harmonic vibrations, each in one conformer. The entropy of modes under about 100 cm⁻¹ is damped by Grimme's formula. All the methods share these terms.", "rates": "Transition-state theory from the free reactants over each saddle, with Eckart's tunnelling. That is in series with their meeting, as hard spheres 5 Å across, and with the products' parting, by detailed balance with such a meeting (or for a single product, with its falling apart at kT/h). They're forward rates, in the limit of high pressure, with any complex in a steady state. An error of 10 kJ/mol changes one eightfold at 300 °C. The shared entropies' error can be tenfold too, and isn't in the spread."}, "known_errors": ["Against measurements on small molecules, ωB97M-V missed three of our five marks. Its reaction enthalpies are off by 7 kJ/mol on average (8%) in 27 cases with no transition metal, which passed, and by 20 (24%) in 14 with one, which missed. Its 16 rates of abstraction are off threefold on average, which passed. Its 12 other rates are off twentyfold, and their changes between like cases by 106%, which missed. The worst are its only two of transition metals: Ti(NMe2)4 with NH3 is ten million times too slow, for no known reason, and Fe(CO)4 with H2, which changes spin, 20,000 times too fast. Its 20 activation energies are off by 7 kJ/mol (42%), which missed. In that order CCSD(T), which lacks that Ti case, is off by 6%, 16%, elevenfold, eightfold and 21%. Four more cases have no calculated rate. Nearly all the rates are of silanes and germanes, and none is of Mo, W, Ru, Rh or Ir, nor of an exchange between centres, a silylation, an addition to an oxo or a transfer of O.", "In 47 random cases with a rate, most of them small, a separate search from other random starts gave one over ten times higher in 1 (2%), by 300,000 times, and over ten times lower in 2.", "DFT refines only the potential's lowest saddle for a stage, unless that fails. "], "molecules": {"Si(CH3)3(N(CH3)2)": {"spin": "singlet", "reacting_bonds": ["Si–N 1.74 Å, order 1.07"], "charges_e": ["Si +0.41"], "dipole_D": 0.31, "symmetry_number": 1}, "Al(CH3)3": {"spin": "singlet", "reacting_bonds": ["Al–C 1.96 Å, order 1.05"], "dipole_D": 0.01, "symmetry_number": 6}, "Si(CH3)4": {"spin": "singlet", "reacting_bonds": ["Si–C 1.88 Å, order 1.12"], "charges_e": ["Si +0.39"], "dipole_D": 0.0, "symmetry_number": 12}, "Al(N(CH3)2)(CH3)2": {"spin": "singlet", "reacting_bonds": ["Al–N 1.78 Å, order 1.14"], "charges_e": ["Al +0.57"], "dipole_D": 0.17, "symmetry_number": 2}}, "reaction_enthalpy_at_298_K_kJ_mol": {"ωB97M-V": -41.1, "PW6B95-D3(BJ)": -43.4, "PBE0-D3(BJ)": -42.8, "r²SCAN-D4": -45.4, "CCSD(T)": -43.7, "range": "4.3 kJ/mol, 10% of their mean size", "signs": "agree"}, "of_which_zero_point_kJ_mol": 4.8, "reaction_entropy_at_298_K_J_mol_K": -29.8, "ωB97M-V_reaction_free_energy_at_1_bar_kJ_mol": {"100 °C": -30.6, "200 °C": -28.6, "300 °C": -26.6, "400 °C": -24.8}, "paths": [{"whole_spin": "singlet", "tries": 128, "path": "The lowest found. A lower one may exist.", "stages": [{"saddle_between": "the reactants' complex and the products' complex, by descents on the potential, whose saddle is like this one", "imaginary_mode_cm-1": "200i", "enthalpy_over_the_free_reactants_at_298_K_kJ_mol": {"ωB97M-V": 57.5, "PW6B95-D3(BJ)": 51.0, "PBE0-D3(BJ)": 55.1, "r²SCAN-D4": 54.7, "range": "6.5 kJ/mol, 12% of their mean size", "signs": "agree"}, "of_which_zero_point_kJ_mol": 16.7, "entropy_at_298_K_J_mol_K": -238.1, "parting": ["Si–N 2.08 Å, order 0.54", "Al–C 2.12 Å, order 0.56"], "forming": ["Si–C 2.22 Å, order 0.59", "Al–N 1.91 Å, order 0.64"], "other_bonds_between_the_two": ["Si–Al 2.78 Å, order 0.15"], "charge_on_the_first_reactants_atoms_e": 0.02, "structure_Å": "C 0.00 0.00 0.00; H 0.42 0.05 1.02; H -0.44 0.98 -0.25; H 0.83 -0.19 -0.70; N -1.00 -1.06 -0.11; C -0.32 -2.36 0.03; H 0.41 -2.51 -0.78; H 0.21 -2.42 0.99; H -1.04 -3.19 -0.01; Si -2.76 -1.00 0.99; C -2.51 0.86 1.31; H -3.32 1.22 1.96; H -1.56 1.06 1.82; H -2.53 1.47 0.40; C -4.65 -1.00 1.37; H -5.10 -2.01 1.40; H -4.79 -0.53 2.35; H -5.21 -0.41 0.63; C -2.11 -2.01 2.43; H -1.06 -1.77 2.68; H -2.18 -3.10 2.27; H -2.72 -1.77 3.31; Al -2.05 -1.08 -1.70; C -3.41 -2.34 -0.66; H -2.99 -2.95 -1.49; H -3.46 -3.10 0.13; H -4.43 -2.07 -0.94; C -2.99 0.59 -2.14; H -2.30 1.46 -2.18; H -3.81 0.85 -1.46; H -3.42 0.50 -3.15; C -1.18 -2.02 -3.19; H -0.81 -3.03 -2.95; H -0.32 -1.44 -3.57; H -1.88 -2.13 -4.05"}], "lowest_complexes_found": [{"what": "the reactants' complex", "enthalpy_over_the_free_reactants_at_298_K_kJ_mol": {"ωB97M-V": -102.3, "PW6B95-D3(BJ)": -101.0, "PBE0-D3(BJ)": -97.4, "r²SCAN-D4": -99.1, "range": "4.9 kJ/mol, 5% of their mean size", "signs": "agree"}, "entropy_at_298_K_J_mol_K": -214.5, "parting": ["Si–N 1.81 Å, order 0.84", "Al–C 1.98 Å, order 1.04"], "forming": ["Si–C 3.63 Å, order 0.03", "Al–N 2.08 Å, order 0.42"], "charge_on_the_first_reactants_atoms_e": 0.33}]}], "rates": {"°C": [100, 200, 300, 400], "log10_rate_constant_cm3_per_molecule_and_s": {"ωB97M-V": [-26.8, -24.8, -23.4, -22.4], "PW6B95-D3(BJ)": [-25.9, -24.0, -22.8, -21.9], "PBE0-D3(BJ)": [-26.4, -24.5, -23.2, -22.2], "r²SCAN-D4": [-26.4, -24.4, -23.1, -22.2], "range": [0.9, 0.8, 0.6, 0.5]}, "ωB97M-V_log10_chance_per_collision": [-17.3, -15.3, -14.0, -13.0], "ωB97M-V_limited_at_300_°C_by": "a saddle", "ωB97M-V_tunnelling_factor_at_the_highest_saddle": [1.0, 1.0, 1.0, 1.0]}, "run_times": ["search over shapes, conformers and spins, with the learned potential OrbMol-v2, 4 runs (13 to 22 atoms): 26 to 74 s each on 4 vCPUs (AMD EPYC).", "ωB97X-D3(BJ) relaxations and vibrations, and single points in four functionals, in PySCF, 3 runs (17 to 22 atoms): 282 to 660 s each on 8 vCPUs (AMD EPYC, Intel Xeon).", "ωB97X-D3(BJ) relaxations and vibrations, and single points in four functionals, in PySCF (13 atoms): 320 s on 4 vCPUs (AMD EPYC).", "search for a reaction's path, with the learned potential OrbMol-v2, 2 runs (35 atoms): 1,107 to 1,945 s each on 16 vCPUs (AMD EPYC, Intel Xeon).", "ωB97X-D3(BJ) saddle search and vibrations, and single points in four functionals, in PySCF (35 atoms): 3,129 s on 16 vCPUs (Intel Xeon).", "ωB97X-D3(BJ) relaxation of a complex, its vibrations, and single points in four functionals, in PySCF (35 atoms): 2,624 s on 16 vCPUs (Intel Xeon).", "CCSD(T) in a triple-zeta basis, and MP2 in that and a quadruple-zeta one, in PySCF (22 atoms): 2,165 s on 32 vCPUs (AMD EPYC).", "CCSD(T) in a triple-zeta basis, and MP2 in that and a quadruple-zeta one, in PySCF (13 atoms): 398 s on 8 vCPUs (AMD EPYC).", "CCSD(T) in a triple-zeta basis, and MP2 in that and a quadruple-zeta one, in PySCF, 2 runs (17 to 18 atoms): 1,135 to 1,502 s each on 16 vCPUs (AMD EPYC)."]}